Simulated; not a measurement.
{"series": "Adsorption of the radicals CH3, NH2, OH and F on GaN(0001), with H on three in four of the top Ga atoms", "what_changes": "the element", "about": "These values are gathered from the members' own records, and the series may have further members that aren't given here. A pair of members is compared in the methods that have both. The methods disagree on it if two put it in opposite orders, each by more than any stated margin, and it's otherwise too close to tell if one is within that margin. Signs are counted likewise. A percentage is null where the mean size is within the margin. Agreement between methods doesn't show that they're right.", "quantities": [{"quantity": "adsorption energy, in eV", "methods_and_checks": ["Plane-wave PAW DFT, with one adsorbate in a periodic slab's cell. A learned potential proposed the poses, r²SCAN+rVV10 relaxed the best, and the other functionals took its lowest structure, which they relaxed again on metals and left as it was elsewhere, so another form may be lower in them. Each value is for the lowest structure found in which the adsorbate stays whole, counted from the clean slab and the free adsorbate, and is negative for binding. A member that reacted in every start, or in effect in its lowest structure, is missing. Reactions weren't searched for and no barrier was calculated, so a member with no remark on a lower product may be only metastable too. Members can also differ in their cell, as each one's coverage shows, and unlike surfaces in their slab's thickness and in how fully they're ended."], "members": [{"member": "NH2", "note": "1.0 per nm²; N bonded to the surface's Ga at 1.98 Å; the search also met a lower product of a reaction, at -3.22 eV in r²SCAN+rVV10; its class is unchecked against measurements", "r²SCAN+rVV10": -1.78, "rev-vdW-DF2": -1.74, "RPBE-D3": -1.57, "HSE06-D3": -1.67, "ωB97M-V": -1.66}, {"member": "OH", "note": "1.0 per nm²; O bonded to the surface's Ga at 1.80 Å; this state may have a partly filled band, so its energy may depend more than usual on the coverage; the search also met a lower product of a reaction, at -3.10 eV in r²SCAN+rVV10; its class is unchecked against measurements; its own record has a doubt", "r²SCAN+rVV10": -1.95, "rev-vdW-DF2": -2.23, "RPBE-D3": -1.98, "HSE06-D3": -1.24}, {"member": "F", "note": "1.0 per nm²; F bonded to the surface's Ga at 1.76 Å; this state may have a partly filled band, so its energy may depend more than usual on the coverage; the search also met a lower product of a reaction, at -3.47 eV in r²SCAN+rVV10; its class is unchecked against measurements; its own record has a doubt", "r²SCAN+rVV10": -3.03, "rev-vdW-DF2": -3.36, "RPBE-D3": -3.05, "HSE06-D3": -2.21}], "agreement": {"margin": 0.05, "all methods": {"on_each_member's_sign": {"agree": 3, "disagree": 0}, "on_each_pair's_order": {"agree": 2, "disagree": 1}}, "rev-vdW-DF2 against r²SCAN+rVV10": {"on_each_member's_sign": {"agree": 3, "disagree": 0}, "on_each_pair's_order": {"agree": 3, "disagree": 0}, "mean_difference": -0.19, "mean_absolute_difference_as_percent_of_the_mean_size": 9.6, "mean_absolute_difference_in_changes_between_members_as_percent_of_their_mean_size": 29.6}, "RPBE-D3 against r²SCAN+rVV10": {"on_each_member's_sign": {"agree": 3, "disagree": 0}, "on_each_pair's_order": {"agree": 3, "disagree": 0}, "mean_difference": 0.0533, "mean_absolute_difference_as_percent_of_the_mean_size": 3.8, "mean_absolute_difference_in_changes_between_members_as_percent_of_their_mean_size": 19.2}, "HSE06-D3 against r²SCAN+rVV10": {"on_each_member's_sign": {"agree": 3, "disagree": 0}, "on_each_pair's_order": {"agree": 2, "disagree": 1}, "mean_difference": 0.547, "mean_absolute_difference_as_percent_of_the_mean_size": 24.3, "mean_absolute_difference_in_changes_between_members_as_percent_of_their_mean_size": 56.8}}}]}